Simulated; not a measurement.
{"formula": "ZrNb6Cl18", "space_group": "R-3", "property": "Bader charges", "method": {"name": "r²SCAN+rVV10, with Bader's analysis of the density", "program": "our DFT code", "known_error": "In our tests on over 100 crystals, our DFT code's and VASP's mean charges of an element differed by 0.01 e in the median, and by about 0.3 e at most, in perchlorates, where our DFT code's match a calculation with all the electrons."}, "notes": ["Sites are numbered by element in the order of the structure's list, and are given only where an element's atoms differ by 0.05 e or more.", "A Bader charge is not an oxidation state: in a salt it's usually smaller, and in an alloy it also counts how the atoms share the space.", "Our own script averages the atoms' charges, and gives any maximum of the density on a bond between two like atoms of a non-metal or metalloid to those atoms."], "caution": "The crystal's structure or ground state is in some doubt; see the notes after the results.", "structure": {"cell": {"a": 9.218, "c": 25.033}, "sites": [["Zr", "3a", 0, 0, 0], ["Nb", "18f", 0.0446, 0.1992, 0.5471], ["Cl", "18f", 0.0313, 0.2344, 0.9432], ["Cl", "18f", 0.0487, 0.2462, 0.1678], ["Cl", "18f", 0.0523, 0.2355, 0.3884]], "relaxed_in": "r²SCAN+rVV10", "starting_structure": "a guess, made by putting other elements into another crystal's structure, and relaxing or resizing it with learned potentials"}, "values": {"mean_charges_e": {"Zr": 2.45, "Nb": 1.39, "Cl": -0.6}, "charges_of_unlike_sites_e": {"Cl1": -0.64, "Cl2": -0.58, "Cl3": -0.58}, "mean_basin_volumes_Å3": {"Zr": 11.8, "Nb": 13.7, "Cl": 27.0}}, "ground_state": {"method": "r²SCAN+rVV10", "program": "our DFT code", "energy_above_hull_meV_per_atom": 0, "magnetic_order": "none"}, "notes_on_the_results": {"notes": ["The basins leave out 5% of the cell, where the density is under 0.001 electrons per bohr³.", "The remaining notes are on the crystal's structure and ground state.", "At its size, the gap in r²SCAN+rVV10 is typically 20 to 40% too narrow, by our tests, and can be under half the real one."]}, "run_times": {"this_property": ["Our DFT code, r²SCAN+rVV10 single point with Bader charges (25 atoms, 4×4×4 k-mesh): 23 s on 16 vCPUs (Intel Xeon)."]}}